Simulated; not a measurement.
{"series": "Adsorption of SiH3(NiPr2) on Si(111)", "what_changes": "how the surface is ended", "about": "These values are gathered from the members' own records, and the series may have further members that aren't given here. A pair of members is compared in the methods that have both. The methods disagree on it if two put it in opposite orders, each by more than any stated margin, and it's otherwise too close to tell if one is within that margin. Signs are counted likewise. A percentage is null where the mean size is within the margin. Agreement between methods doesn't show that they're right.", "quantities": [{"quantity": "adsorption energy, in eV", "methods_and_checks": ["Plane-wave PAW DFT, with one adsorbate in a periodic slab's cell. A learned potential proposed the poses, r²SCAN+rVV10 relaxed the best, and the other functionals took its lowest structure, which they relaxed again on metals and left as it was elsewhere, so another form may be lower in them. Each value is for the lowest structure found in which the adsorbate stays whole, counted from the clean slab and the free adsorbate, and is negative for binding. A member that reacted in every start, or in effect in its lowest structure, is missing. Reactions weren't searched for and no barrier was calculated, so a member with no remark on a lower product may be only metastable too. Members can also differ in their cell, as each one's coverage shows, and unlike surfaces in their slab's thickness and in how fully they're ended."], "members": [{"member": "Si(111), with one CH₃ on each top Si atom", "note": "0.9 per nm²; no bond to the surface; its class is unchecked against measurements", "r²SCAN+rVV10": -0.42, "rev-vdW-DF2": -0.39, "RPBE-D3": -0.4, "HSE06-D3": -0.43, "ωB97M-V": -0.49}, {"member": "Si(111), with one Cl on each top Si atom", "note": "0.9 per nm²; no bond to the surface; its class is unchecked against measurements; its own record has a doubt", "r²SCAN+rVV10": -0.43, "rev-vdW-DF2": -0.4, "RPBE-D3": -0.4, "HSE06-D3": -0.46}, {"member": "Si(111), with one H on each top Si atom", "note": "0.9 per nm²; no bond to the surface; its class is unchecked against measurements", "r²SCAN+rVV10": -0.4, "rev-vdW-DF2": -0.41, "RPBE-D3": -0.39, "HSE06-D3": -0.54, "ωB97M-V": -0.53}], "agreement": {"margin": 0.05, "all methods": {"on_each_member's_sign": {"agree": 3, "disagree": 0}, "on_each_pair's_order": {"agree": 0, "disagree": 0, "too_close_to_tell": 3}}, "rev-vdW-DF2 against r²SCAN+rVV10": {"on_each_member's_sign": {"agree": 3, "disagree": 0}, "on_each_pair's_order": {"agree": 0, "disagree": 0, "too_close_to_tell": 3}, "mean_difference": 0.0167, "mean_absolute_difference_as_percent_of_the_mean_size": 5.6, "mean_absolute_difference_in_changes_between_members_as_percent_of_their_mean_size": null}, "RPBE-D3 against r²SCAN+rVV10": {"on_each_member's_sign": {"agree": 3, "disagree": 0}, "on_each_pair's_order": {"agree": 0, "disagree": 0, "too_close_to_tell": 3}, "mean_difference": 0.02, "mean_absolute_difference_as_percent_of_the_mean_size": 4.8, "mean_absolute_difference_in_changes_between_members_as_percent_of_their_mean_size": null}, "HSE06-D3 against r²SCAN+rVV10": {"on_each_member's_sign": {"agree": 3, "disagree": 0}, "on_each_pair's_order": {"agree": 0, "disagree": 0, "too_close_to_tell": 3}, "mean_difference": -0.06, "mean_absolute_difference_as_percent_of_the_mean_size": 14.4, "mean_absolute_difference_in_changes_between_members_as_percent_of_their_mean_size": null}, "ωB97M-V against r²SCAN+rVV10": {"on_each_member's_sign": {"agree": 2, "disagree": 0}, "on_each_pair's_order": {"agree": 0, "disagree": 0, "too_close_to_tell": 1}, "mean_difference": -0.1, "mean_absolute_difference_as_percent_of_the_mean_size": 24.4, "mean_absolute_difference_in_changes_between_members_as_percent_of_their_mean_size": null}}}]}